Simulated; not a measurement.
{"material": "R3m BaTiO₃(11-20) on R-3m CaCN₂(11-20)", "family": "junctions of semiconductors and insulators", "design": {"substrate": "CaCN2", "film": "BaTiO3 R3m", "fit": 1}, "method": "One abrupt interface between two stoichiometric slabs in vacuum, at 0 K, with the film strained to the substrate. Indices are on the axes of each space group's standard setting. Each crystal was relaxed beforehand in r²SCAN+rVV10 in VASP. The learned potential PET-MAD ranked its faces and endings, and with D3 chose the arrangement, and but for magnetic metals and some other magnets set the film's thinning and inner displacements and each slab's far face, which DFT holds as they are. r²SCAN+rVV10 in our DFT code (PAW, 480 eV, dipole correction) relaxed up to 6 Å on each side of the interface, and the same atoms of each slab alone, for up to three pairs of endings. The values are those of the pair with the highest work of separation less the cost of its two cuts, which is the potential's less what the bare slabs gain in DFT. Band edges are those of the unstrained bulk crystals in HSE06, plus any spin–orbit shift from r²SCAN in VASP, lined up by the atoms' potentials in each slab's middle, and followed to the interface along any field there.", "check_against_measurements": {"summary": "The valence offsets were compared with published measurements on 103 pairs, whatever face was measured, and the conduction offsets on 40, many of them derived from measured gaps. They were 0.91 and 0.93 eV off (root mean square). Half of the valence offsets were within 0.38 eV, but 19 missed by over 1 eV, and the worst by 3.9 eV. Sorted afterwards, those with a face that is said to be made neutral by a partly filled plane, or with a warning of a field, did no better than predicting no change, and those with a gap of over 6 eV were about 1.2 eV off. The work and the dipole are unchecked. About a fifth of the library was added after this comparison: most of its magnets, ordered alloys and semimetals, every crystal of over 24 atoms, and those with Pr, Nd or a noble gas.", "properties": {"valence offset": {"bar": "missed, with a mean error in a change of 0.92 eV, against a bar of 0.35 and 1.76 for predicting no change", "least_change_taken_as_resolved": "0.95 eV"}, "conduction offset": {"bar": "missed, with a mean error in a change of 0.70 eV, against a bar of 0.35 and 1.42 for predicting no change", "least_change_taken_as_resolved": "0.95 eV"}}}, "known_limit": "Our DFT code often warns that a k-mesh, which is shifted off Γ, lacks the crystal's symmetry. For 107 bulk crystals with that warning, the HSE06 gaps were within 0.1 eV of VASP's. Its effect on the slabs is untested.", "warnings": ["Nothing tests how far the two crystals would react in time, or whether this interface could be grown. Other faces, endings or oxygen contents can give very different values."], "caution": "Some of these results are doubtful; see the notes after them.", "substrate": {"formula": "CaCN2", "space_group": "R-3m", "lattice_lengths_A": [3.667, 3.667, 14.834], "face": "(11-20)", "cells_in_the_ending": 1, "outer_planes_before_relaxing": "CaCN₂, CaCN₂ at 1.8 Å", "on_the_relaxed_bare_face": "each element's outermost atom lies at a depth of 0.0 Å for C, 0.0 Å for N and 0.1 Å for Ca", "hse06_gap_eV": 4.85, "r2scan_rvv10_gap_without_spin_orbit_coupling_eV": 3.92, "spin_orbit_coupling_included": false, "bare_ionisation_energy_eV": 5.18, "bare_electron_affinity_eV": 0.32}, "film": {"formula": "BaTiO3", "space_group": "R3m", "lattice_lengths_A": [5.654, 5.654, 6.944], "face": "(11-20)", "cells_in_the_ending": 1, "outer_planes_before_relaxing": "O, BaTiO at 1.4 Å, O₂ at 2.8 Å (the cut goes through a plane of O₂, and leaves it partly filled, with O)", "on_the_relaxed_bare_face": "each element's outermost atom lies at a depth of 0.0 Å for O, 1.0 Å for Ba and 1.2 Å for Ti", "note": "The lattice lengths are the unstrained crystal's, and the bare levels the strained film's.", "hse06_gap_eV": 3.67, "r2scan_rvv10_gap_without_spin_orbit_coupling_eV": 2.6, "spin_orbit_coupling_included": true, "bare_ionisation_energy_eV": 6.95, "bare_electron_affinity_eV": 3.29}, "fit": "4 cells of BaTiO₃(11-20) on 3 of CaCN₂(11-20), with [1-100] along [4-40-1], in 94.2 Å² and 260 atoms; the film is strained by +3.9% and +0.1% in the plane and −0.1% along its normal", "values": {"valence_offset_eV": -1.2, "conduction_offset_eV": -2.39, "work_of_separation_J_per_m2": 1.2, "shortest_distance_across_A": 2.16, "interface_dipole_eV": 0.58, "alignment": "staggered (type II), with the lower conduction edge in BaTiO₃ and the higher valence edge in CaCN₂"}, "standard_errors": {}, "definitions": {"valence_offset_eV": "The film's valence edge less the substrate's.", "conduction_offset_eV": "The film's conduction edge less the substrate's.", "work_of_separation_J_per_m2": "The energy to part the interface into two relaxed slabs, with the film still strained.", "shortest_distance_across_A": "The shortest distance between an atom of the substrate and one of the film.", "interface_dipole_eV": "How far joining raises the film's levels against the substrate's, from where a common vacuum level puts them."}, "search": ["the learned potential PET-MAD, with D3's dispersion, relaxed 32 placings, and has a work of separation of 1.25 J/m² for this one", "CaCN₂ ends, before relaxing and in one cell of its face, in CaCN₂, CaCN₂ at 1.8 Å", "BaTiO₃ ends, before relaxing and in one cell of its face, in O, BaTiO at 1.4 Å, O₂ at 2.8 Å (the cut goes through a plane of O₂, and leaves it partly filled, with O)"], "other_endings": [], "bonding": "shortest distance across 2.16 Å (O–Ca, the film's atom first); contacts within 1.17 times their covalent radii and 0.7 Å of both atoms' shortest: O–Ca 4.2 per nm² at 2.16–2.40 Å, Ti–N 1.1 per nm² at 2.31 Å, Ba–N 6.4 per nm² at 2.88–3.19 Å, Ba–C 3.2 per nm² at 2.91–3.26 Å", "structure": {"cell_A": [[-7.879, 5.839, 0.0], [-8.258, -5.839, 0.0], [0.0, 0.0, 51.2]], "symbols": "Ca C N N Ca C N N Ca C N N Ca C N N Ca C N N Ca C N N Ca C N N Ca C N N Ca C N N Ca C N N Ca C N N Ca C N N Ca C N N Ca C N N Ca C N N Ca C N N Ca C N N Ca C N N Ca C N N Ca C N N Ca C N N Ca C N N Ca C N N Ca C N N Ca C N N Ca C N N Ca C N N Ca C N N Ca C N N Ca C N N O Ba Ti O O O Ba Ti O O O Ba Ti O O O Ba Ti O O O Ba Ti O O O Ba Ti O O O Ba Ti O O O Ba Ti O O O Ba Ti O O O Ba Ti O O O Ba Ti O O O Ba Ti O O O Ba Ti O O O Ba Ti O O O Ba Ti O O O Ba Ti O O O Ba Ti O O O Ba Ti O O O Ba Ti O O O Ba Ti O O O Ba Ti O O O Ba Ti O O O Ba Ti O O O Ba Ti O O O Ba Ti O O O Ba Ti O O O Ba Ti O O O Ba Ti O O", "substrate_atoms": 120, "positions_from_the_learned_potential_A": [[-6.62, 2.93, 7.01], [-8.05, 0.01, 6.86], [-7.01, 0.66, 6.87], [-3.71, -0.65, 6.89], [-5.37, 0.0, 8.57], [-9.31, 2.92, 8.7], [-8.2, 3.42, 8.69], [-10.43, 2.42, 8.7], [-6.62, 2.92, 10.55], [-8.07, 0.0, 10.49], [-6.94, 0.48, 10.49], [-3.82, -0.48, 10.5], [-5.38, 0.0, 12.36], [-9.32, 2.92, 12.36], [-8.19, 3.4, 12.36], [-10.45, 2.44, 12.36], [-6.63, 2.92, 14.19], [-8.07, 0.0, 14.19], [-6.94, 0.48, 14.19], [-3.82, -0.48, 14.19], [-5.38, 0.0, 16.02], [-9.32, 2.92, 16.02], [-8.19, 3.4, 16.02], [-10.45, 2.44, 16.02], [-6.63, 2.92, 17.86], [-8.07, 0.0, 17.86], [-6.94, 0.48, 17.86], [-3.82, -0.48, 17.86], [-5.34, 0.04, 19.67], [-9.3, 2.91, 19.71], [-8.17, 3.39, 19.75], [-10.43, 2.42, 19.68], [-6.61, 2.95, 21.65], [-7.99, 0.03, 21.53], [-6.84, 0.47, 21.6], [-3.72, -0.52, 21.47], [-10.72, 0.11, 23.15], [-9.49, 3.05, 23.35], [-8.32, 3.43, 23.41], [-10.65, 2.64, 23.33], [-9.5, -2.91, 7.01], [-2.67, 0.01, 6.86], [-1.63, 0.66, 6.87], [-14.47, -0.65, 6.89], [-16.13, 0.0, 8.57], [-12.19, -2.92, 8.7], [-11.08, -2.42, 8.69], [-5.05, 2.42, 8.7], [-9.5, -2.92, 10.55], [-2.69, 0.0, 10.49], [-1.56, 0.48, 10.49], [-14.58, -0.48, 10.5], [-0.0, 0.0, 12.36], [-3.94, 2.92, 12.36], [-11.07, -2.44, 12.36], [-5.07, 2.44, 12.36], [-9.51, -2.92, 14.19], [-2.69, 0.0, 14.19], [-1.56, 0.48, 14.19], [-14.58, -0.48, 14.19], [-0.0, 0.0, 16.02], [-3.94, 2.92, 16.02], [-11.07, -2.44, 16.02], [-5.07, 2.44, 16.02], [-9.51, -2.92, 17.86], [-2.69, 0.0, 17.86], [-1.56, 0.48, 17.86], [-14.58, -0.48, 17.86], [-16.13, 0.0, 19.72], [-12.19, -2.9, 19.75], [-11.05, -2.45, 19.78], [-5.07, 2.48, 19.71], [-9.41, -2.89, 21.63], [-2.61, -0.0, 21.54], [-1.51, 0.52, 21.61], [-14.6, -0.48, 21.59], [-5.17, 0.11, 23.25], [-11.94, -2.78, 23.31], [-10.86, -2.23, 23.53], [-4.75, 2.47, 23.17], [-12.0, 2.93, 7.01], [-13.43, 0.01, 6.86], [-12.39, 0.66, 6.87], [-9.09, -0.65, 6.89], [-10.75, 0.0, 8.57], [-6.81, -2.92, 8.7], [-5.7, -2.42, 8.69], [-7.93, -3.42, 8.7], [-12.0, 2.92, 10.55], [-13.45, 0.0, 10.49], [-12.32, 0.48, 10.49], [-9.2, -0.48, 10.5], [-10.76, 0.0, 12.36], [-6.82, -2.92, 12.36], [-5.69, -2.44, 12.36], [-7.95, -3.4, 12.36], [-4.13, -2.92, 14.19], [-13.45, 0.0, 14.19], [-12.32, 0.48, 14.19], [-9.2, -0.48, 14.19], [-10.76, 0.0, 16.02], [-6.82, -2.92, 16.02], [-5.69, -2.44, 16.02], [-7.95, -3.4, 16.02], [-4.13, -2.92, 17.86], [-13.45, 0.0, 17.86], [-12.32, 0.48, 17.86], [-9.2, -0.48, 17.86], [-10.76, -0.01, 19.66], [-6.83, -2.89, 19.69], [-5.71, -2.39, 19.7], [-7.94, -3.4, 19.7], [-11.98, 2.93, 21.41], [-13.49, 0.03, 21.54], [-12.37, 0.54, 21.47], [-9.13, -0.41, 21.47], [-16.09, 0.0, 23.51], [-6.8, -2.62, 23.84], [-5.96, -1.99, 24.51], [-7.64, -3.28, 23.26], [-10.01, 0.75, 44.34], [-7.92, 2.19, 43.29], [-9.96, -0.48, 43.12], [-8.06, -0.9, 43.19], [-10.0, 0.62, 41.69], [-10.12, -2.38, 41.85], [-7.98, -0.73, 40.35], [-10.03, -3.55, 40.41], [-7.99, 2.11, 40.4], [-10.11, -2.31, 39.0], [-10.01, 0.61, 38.94], [-7.89, 2.2, 37.56], [-9.94, -0.64, 37.56], [-8.07, -0.82, 37.56], [-10.01, 0.61, 36.17], [-10.11, -2.31, 36.12], [-7.98, -0.72, 34.73], [-10.04, -3.56, 34.73], [-7.98, 2.1, 34.73], [-10.11, -2.31, 33.35], [-10.01, 0.61, 33.29], [-7.89, 2.2, 31.91], [-9.94, -0.64, 31.91], [-8.07, -0.82, 31.91], [-10.01, 0.61, 30.57], [-10.12, -2.3, 30.44], [-7.94, -0.72, 29.14], [-10.03, -3.56, 29.07], [-8.0, 2.13, 29.04], [-10.14, -2.38, 27.61], [-10.01, 0.6, 27.83], [-7.94, 2.18, 26.05], [-9.94, -0.58, 26.49], [-8.09, -0.9, 26.41], [-10.02, 0.57, 25.16], [-5.97, 0.75, 44.34], [-3.89, 2.19, 43.29], [-5.92, -0.48, 43.12], [-4.03, -0.9, 43.19], [-5.97, 0.62, 41.69], [-6.09, -2.38, 41.85], [-3.94, -0.73, 40.35], [-6.0, -3.55, 40.41], [-3.95, 2.11, 40.4], [-6.07, -2.31, 39.0], [-5.98, 0.61, 38.94], [-3.85, 2.2, 37.56], [-5.91, -0.64, 37.56], [-4.04, -0.82, 37.56], [-5.98, 0.61, 36.17], [-6.07, -2.31, 36.12], [-3.95, -0.72, 34.73], [-6.0, -3.56, 34.73], [-3.95, 2.1, 34.73], [-6.07, -2.31, 33.35], [-5.98, 0.61, 33.29], [-3.85, 2.2, 31.91], [-5.91, -0.64, 31.91], [-4.04, -0.82, 31.91], [-5.98, 0.61, 30.56], [-6.07, -2.31, 30.45], [-3.95, -0.73, 29.1], [-5.96, -3.55, 29.06], [-3.95, 2.09, 29.04], [-6.05, -2.37, 27.65], [-5.98, 0.57, 27.79], [-3.82, 2.18, 26.1], [-5.92, -0.61, 26.3], [-4.01, -0.82, 26.3], [-6.01, 0.76, 25.18], [-1.94, 0.75, 44.34], [-8.11, -3.65, 43.29], [-1.89, -0.48, 43.12], [-7.87, 4.94, 43.19], [-1.94, 0.62, 41.69], [-9.93, 3.45, 41.85], [-7.79, 5.1, 40.35], [-9.84, 2.29, 40.41], [-8.18, -3.73, 40.4], [-9.92, 3.53, 39.0], [-1.95, 0.61, 38.94], [-8.08, -3.64, 37.56], [-1.88, -0.64, 37.56], [-7.88, 5.02, 37.56], [-1.95, 0.61, 36.17], [-9.92, 3.53, 36.12], [-7.79, 5.12, 34.73], [-9.85, 2.28, 34.73], [-8.17, -3.74, 34.73], [-9.92, 3.53, 33.35], [-1.95, 0.61, 33.29], [-8.08, -3.64, 31.91], [-1.88, -0.64, 31.91], [-7.88, 5.02, 31.91], [-1.94, 0.61, 30.54], [-9.92, 3.55, 30.42], [-7.79, 5.09, 29.13], [-9.84, 2.29, 29.02], [-8.2, -3.73, 29.07], [-9.99, 3.44, 27.57], [-1.93, 0.66, 27.71], [-8.07, -3.62, 26.25], [-1.88, -0.56, 26.37], [-7.91, 4.88, 26.36], [-1.84, 0.49, 24.95], [-14.04, 0.75, 44.34], [-11.96, 2.19, 43.29], [-13.99, -0.48, 43.12], [-12.1, -0.9, 43.19], [-14.04, 0.62, 41.69], [-5.9, 3.45, 41.85], [-12.01, -0.73, 40.35], [-5.81, 2.29, 40.41], [-12.02, 2.11, 40.4], [-5.88, 3.53, 39.0], [-14.05, 0.61, 38.94], [-11.92, 2.2, 37.56], [-13.98, -0.64, 37.56], [-12.11, -0.82, 37.56], [-14.05, 0.61, 36.17], [-5.88, 3.53, 36.12], [-12.02, -0.72, 34.73], [-5.81, 2.28, 34.73], [-12.01, 2.1, 34.73], [-5.88, 3.53, 33.35], [-14.05, 0.61, 33.29], [-11.92, 2.2, 31.91], [-13.98, -0.64, 31.91], [-12.11, -0.82, 31.91], [-14.06, 0.6, 30.54], [-5.88, 3.53, 30.39], [-12.03, -0.73, 29.15], [-5.8, 2.25, 28.99], [-12.02, 2.09, 29.09], [-5.88, 3.44, 27.54], [-14.07, 0.66, 27.71], [-11.98, 2.25, 25.99], [-13.96, -0.6, 26.41], [-12.11, -0.87, 26.37], [-14.22, 0.33, 24.95]], "relaxed_positions_A": [[-6.62, 2.93, 7.01], [-8.05, 0.01, 6.86], [-7.01, 0.66, 6.87], [-3.71, -0.65, 6.89], [-5.37, 0.0, 8.57], [-9.31, 2.92, 8.7], [-8.2, 3.42, 8.69], [-10.43, 2.42, 8.7], [-6.62, 2.92, 10.55], [-8.07, 0.0, 10.49], [-6.94, 0.48, 10.49], [-3.82, -0.48, 10.5], [-5.38, 0.0, 12.36], [-9.32, 2.92, 12.36], [-8.19, 3.4, 12.36], [-10.45, 2.44, 12.36], [-6.63, 2.92, 14.19], [-8.07, 0.0, 14.19], [-6.94, 0.48, 14.19], [-3.82, -0.48, 14.19], [-5.38, 0.0, 16.02], [-9.32, 2.92, 16.02], [-8.19, 3.4, 16.02], [-10.45, 2.44, 16.02], [-6.63, 2.92, 17.86], [-8.07, 0.0, 17.86], [-6.94, 0.48, 17.86], [-3.82, -0.48, 17.86], [-5.34, 0.04, 19.66], [-9.3, 2.9, 19.69], [-8.17, 3.38, 19.72], [-10.43, 2.42, 19.67], [-6.59, 2.93, 21.62], [-7.97, 0.02, 21.51], [-6.82, 0.45, 21.58], [-3.71, -0.53, 21.4], [-10.71, 0.12, 23.12], [-9.47, 3.04, 23.28], [-8.29, 3.41, 23.33], [-10.64, 2.65, 23.27], [-9.5, -2.91, 7.01], [-2.67, 0.01, 6.86], [-1.63, 0.66, 6.87], [-14.47, -0.65, 6.89], [-16.13, 0.0, 8.57], [-12.19, -2.92, 8.7], [-11.08, -2.42, 8.69], [-5.05, 2.42, 8.7], [-9.5, -2.92, 10.55], [-2.69, 0.0, 10.49], [-1.56, 0.48, 10.49], [-14.58, -0.48, 10.5], [0.0, 0.0, 12.36], [-3.94, 2.92, 12.36], [-11.07, -2.44, 12.36], [-5.07, 2.44, 12.36], [-9.51, -2.92, 14.19], [-2.69, 0.0, 14.19], [-1.56, 0.48, 14.19], [-14.58, -0.48, 14.19], [0.0, 0.0, 16.02], [-3.94, 2.92, 16.02], [-11.07, -2.44, 16.02], [-5.07, 2.44, 16.02], [-9.51, -2.92, 17.86], [-2.69, 0.0, 17.86], [-1.56, 0.48, 17.86], [-14.58, -0.48, 17.86], [-16.13, -0.01, 19.72], [-12.18, -2.91, 19.71], [-11.04, -2.44, 19.75], [-5.06, 2.47, 19.67], [-9.4, -2.89, 21.6], [-2.6, -0.0, 21.49], [-1.5, 0.52, 21.57], [-14.59, -0.5, 21.55], [-5.13, 0.08, 23.23], [-11.91, -2.79, 23.22], [-10.85, -2.21, 23.46], [-4.71, 2.44, 23.08], [-12.0, 2.93, 7.01], [-13.43, 0.01, 6.86], [-12.39, 0.66, 6.87], [-9.09, -0.65, 6.89], [-10.75, 0.0, 8.57], [-6.81, -2.92, 8.7], [-5.7, -2.42, 8.69], [-7.93, -3.42, 8.7], [-12.0, 2.92, 10.55], [-13.45, 0.0, 10.49], [-12.32, 0.48, 10.49], [-9.2, -0.48, 10.5], [-10.76, 0.0, 12.36], [-6.82, -2.92, 12.36], [-5.69, -2.44, 12.36], [-7.95, -3.4, 12.36], [-4.13, -2.92, 14.19], [-13.45, 0.0, 14.19], [-12.32, 0.48, 14.19], [-9.2, -0.48, 14.19], [-10.76, 0.0, 16.02], [-6.82, -2.92, 16.02], [-5.69, -2.44, 16.02], [-7.95, -3.4, 16.02], [-4.13, -2.92, 17.86], [-13.45, 0.0, 17.86], [-12.32, 0.48, 17.86], [-9.2, -0.48, 17.86], [-10.76, -0.02, 19.65], [-6.82, -2.9, 19.67], [-5.71, -2.39, 19.67], [-7.94, -3.41, 19.66], [-11.99, 2.93, 21.4], [-13.48, 0.02, 21.5], [-12.37, 0.54, 21.44], [-9.11, -0.41, 21.42], [-16.09, -0.01, 23.5], [-6.79, -2.63, 23.76], [-5.94, -2.01, 24.43], [-7.63, -3.29, 23.2], [-10.0, 0.77, 44.27], [-7.92, 2.2, 43.22], [-9.95, -0.46, 43.05], [-8.06, -0.88, 43.12], [-10.0, 0.64, 41.62], [-10.12, -2.37, 41.78], [-7.97, -0.72, 40.28], [-10.02, -3.53, 40.34], [-7.98, 2.13, 40.33], [-10.1, -2.29, 38.93], [-10.01, 0.63, 38.87], [-7.88, 2.21, 37.49], [-9.94, -0.62, 37.49], [-8.07, -0.8, 37.49], [-10.01, 0.63, 36.1], [-10.1, -2.29, 36.05], [-7.97, -0.7, 34.67], [-10.03, -3.54, 34.67], [-7.97, 2.11, 34.67], [-10.1, -2.29, 33.28], [-10.01, 0.63, 33.23], [-7.88, 2.21, 31.84], [-9.94, -0.62, 31.84], [-8.07, -0.8, 31.84], [-10.01, 0.63, 30.49], [-10.11, -2.29, 30.37], [-7.94, -0.71, 29.08], [-10.02, -3.55, 29.01], [-7.99, 2.14, 28.98], [-10.12, -2.37, 27.54], [-10.0, 0.61, 27.77], [-7.94, 2.16, 26.02], [-9.94, -0.58, 26.43], [-8.08, -0.88, 26.35], [-10.01, 0.59, 25.11], [-5.97, 0.77, 44.27], [-3.88, 2.2, 43.22], [-5.92, -0.46, 43.05], [-4.02, -0.88, 43.12], [-5.96, 0.64, 41.62], [-6.08, -2.37, 41.78], [-3.94, -0.72, 40.28], [-5.99, -3.53, 40.34], [-3.94, 2.13, 40.33], [-6.07, -2.29, 38.93], [-5.97, 0.63, 38.87], [-3.85, 2.21, 37.49], [-5.9, -0.62, 37.49], [-4.03, -0.8, 37.49], [-5.97, 0.63, 36.1], [-6.07, -2.29, 36.05], [-3.94, -0.7, 34.67], [-6.0, -3.54, 34.67], [-3.94, 2.11, 34.67], [-6.07, -2.29, 33.28], [-5.97, 0.63, 33.23], [-3.85, 2.21, 31.84], [-5.9, -0.62, 31.84], [-4.03, -0.8, 31.84], [-5.97, 0.63, 30.49], [-6.06, -2.29, 30.39], [-3.95, -0.72, 29.04], [-5.96, -3.54, 29.01], [-3.94, 2.1, 28.98], [-6.05, -2.36, 27.59], [-5.97, 0.58, 27.73], [-3.81, 2.19, 26.04], [-5.91, -0.6, 26.26], [-4.01, -0.81, 26.24], [-5.99, 0.77, 25.12], [-1.93, 0.77, 44.27], [-8.11, -3.63, 43.22], [-1.88, -0.46, 43.05], [-7.87, 4.96, 43.12], [-1.93, 0.64, 41.62], [-9.93, 3.47, 41.78], [-7.78, 5.12, 40.28], [-9.83, 2.31, 40.34], [-8.17, -3.71, 40.33], [-9.91, 3.55, 38.93], [-1.94, 0.63, 38.87], [-8.07, -3.62, 37.49], [-1.87, -0.62, 37.49], [-7.88, 5.03, 37.49], [-1.94, 0.63, 36.1], [-9.91, 3.55, 36.05], [-7.78, 5.13, 34.67], [-9.84, 2.3, 34.67], [-8.16, -3.72, 34.67], [-9.91, 3.55, 33.28], [-1.94, 0.63, 33.23], [-8.07, -3.62, 31.84], [-1.87, -0.62, 31.84], [-7.88, 5.03, 31.84], [-1.94, 0.63, 30.46], [-9.91, 3.57, 30.36], [-7.79, 5.09, 29.05], [-9.84, 2.3, 28.97], [-8.18, -3.72, 29.01], [-9.98, 3.45, 27.5], [-1.91, 0.67, 27.64], [-8.05, -3.61, 26.19], [-1.88, -0.55, 26.3], [-7.91, 4.89, 26.28], [-1.85, 0.5, 24.88], [-14.04, 0.77, 44.27], [-11.95, 2.2, 43.22], [-13.99, -0.46, 43.05], [-12.09, -0.88, 43.12], [-14.03, 0.64, 41.62], [-5.89, 3.47, 41.78], [-12.0, -0.72, 40.28], [-5.8, 2.31, 40.34], [-12.01, 2.13, 40.33], [-5.88, 3.55, 38.93], [-14.04, 0.63, 38.87], [-11.91, 2.21, 37.49], [-13.97, -0.62, 37.49], [-12.1, -0.8, 37.49], [-14.04, 0.63, 36.1], [-5.88, 3.55, 36.05], [-12.01, -0.7, 34.67], [-5.81, 2.3, 34.67], [-12.01, 2.11, 34.67], [-5.88, 3.55, 33.28], [-14.04, 0.63, 33.23], [-11.91, 2.21, 31.84], [-13.97, -0.62, 31.84], [-12.1, -0.8, 31.84], [-14.05, 0.62, 30.47], [-5.88, 3.54, 30.33], [-12.02, -0.73, 29.08], [-5.79, 2.26, 28.94], [-12.01, 2.1, 29.02], [-5.88, 3.45, 27.47], [-14.06, 0.67, 27.64], [-11.98, 2.23, 25.97], [-13.96, -0.6, 26.35], [-12.1, -0.86, 26.31], [-14.21, 0.34, 24.88]], "largest_force_eV_per_A": 0.036}, "notes_on_the_results": {"warnings": ["In the slab of BaTiO₃, the elements' potentials have shifted from the bulk's by amounts that differ by 0.37 eV, and their mean places its edges.", "BaTiO₃'s bare levels, and so the dipole, are those of its partly filled plane, and may be far from a real surface's. So may the line-up, where the crystals hardly bond."]}, "run_times": ["structure search with the learned potential PET-MAD and D3 (260 atoms): 1,083 s on 16 vCPUs (AMD EPYC).", "r²SCAN+rVV10 potentials and edges of a bulk crystal in our DFT code, 2 runs (4 to 5 atoms): 5 to 8 s each on 16 vCPUs (AMD EPYC, Intel Xeon).", "HSE06 band edges of a bulk crystal in our DFT code, 2 runs (4 to 5 atoms): 6 to 8 s each on 16 vCPUs (AMD EPYC, Intel Xeon).", "r²SCAN+rVV10 relaxation of a slab in our DFT code, 3 runs (120 to 260 atoms): 85 to 1,480 s each on 16 vCPUs (AMD EPYC).", "r²SCAN+rVV10 single point of a slab in our DFT code, 3 runs (120 to 260 atoms): 41 to 220 s each on 16 vCPUs (AMD EPYC)."]}